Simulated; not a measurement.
{"material": "Fm-3m TaN(100) on P6₃/mmc Zr₂N₂S(0001)", "family": "metals on semiconductors and insulators", "design": {"substrate": "Zr2N2S", "film": "TaN Fm-3m", "fit": 1}, "method": "One abrupt interface between two stoichiometric slabs in vacuum, at 0 K, with the film strained to the substrate. Indices are on the axes of each space group's standard setting. Each crystal was relaxed beforehand in r²SCAN+rVV10 in VASP. The learned potential PET-MAD ranked its faces and endings, and with D3 chose the arrangement, and but for magnetic metals and some other magnets set the film's thinning and inner displacements and each slab's far face, which DFT holds as they are. r²SCAN+rVV10 in our DFT code (PAW, 480 eV, dipole correction) relaxed up to 6 Å on each side of the interface, and the same atoms of each slab alone, for up to three pairs of endings. The values are those of the pair with the highest work of separation less the cost of its two cuts, which is the potential's less what the bare slabs gain in DFT. Band edges are those of the unstrained bulk crystals in HSE06, plus any spin–orbit shift from r²SCAN in VASP, lined up by the atoms' potentials in each slab's middle, and followed to the interface along any field there.", "check_against_measurements": {"summary": "The barriers were compared with published measurements on 249 pairs, whatever face was measured and with a pair's two barriers related by its measured gap, and were 0.45 eV off for electrons and 0.53 for holes (root mean square), with the largest misses on wide gaps. Their differences between two substrates under one metal beat predicting none, though for electrons only narrowly without the gaps of over 5 eV, but those between two metals on one substrate didn't: they were 0.44 eV off against 0.38, though 70% of those measured at 0.2 eV or more had the right sign. The works were compared with those of 62 pairs, mostly from liquid drops on ceramics or glass and then raised by 28% (the median by which the solid metals' calculated surface energies exceed their liquids' measured surface tensions), and were 0.76 J/m² too high on average, most of all on nitrides, SiC and diamond, and their differences were worse than predicting none (1.04 against 0.54 J/m²). The dipole is unchecked. Where two metals' barriers were calculated to differ by 0.65 eV or more, the measured difference was typically a third of that, so a ranking of metals is the calculation's, and may not hold in real contacts. The 25 electron barriers that were calculated at 0.6 eV or less, with 1.5 eV or more for holes, were 0.5 eV too low on average. About a fifth of the library was added after this comparison: most of its magnets, ordered alloys and semimetals, every crystal of over 24 atoms, and those with Pr, Nd or a noble gas. Eleven electron barriers with those metals, seven of them Cr's, were then 0.77 eV off, or 0.43 without Cr on BN, which was 2.2 eV too low. Three more were stopped unfinished.", "properties": {"electron barrier": {"bar": "missed, with an error in a change of substrate of 0.63 eV, against a bar of 0.40 and 1.31 for predicting no change", "least_change_taken_as_resolved": "0.65 eV"}, "hole barrier": {"bar": "missed, with an error in a change of substrate of 0.80 eV, against a bar of 0.40 and 1.71 for predicting no change", "least_change_taken_as_resolved": "0.8 eV"}}, "failed": {"a barrier's change between two metals on one substrate": "an error of 0.44 eV, against a bar of 0.40 and 0.38 for predicting no change", "work of separation": "an error in a change of 1.04 J/m², against a bar of 0.45 and 0.54 for predicting no change"}}, "known_limit": "Against measurements of liquid metals on crystals with a gap, this method's works of separation did worse than predicting no change. They are those of ideal, clean faces, and can be many times the measured ones, above all on diamond, SiC and nitrides.", "warnings": ["Nothing tests how far the two crystals would react in time, or whether this interface could be grown. Other faces, endings or oxygen contents can give very different values."], "caution": "Some of these results are doubtful; see the notes after them.", "substrate": {"formula": "Zr2N2S", "space_group": "P6_3/mmc", "lattice_lengths_A": [3.612, 3.612, 12.842], "face": "(0001)", "cells_in_the_ending": 1, "outer_planes_before_relaxing": "N, Zr at 0.4 Å, S at 2.3 Å", "on_the_relaxed_bare_face": "each element's outermost atom lies at a depth of 0.0 Å for N, 0.5 Å for Zr and 2.4 Å for S", "hse06_gap_eV": 1.43, "r2scan_rvv10_gap_without_spin_orbit_coupling_eV": 0.88, "spin_orbit_coupling_included": true, "bare_ionisation_energy_eV": 5.73, "bare_electron_affinity_eV": 4.3}, "film": {"formula": "TaN", "space_group": "Fm-3m", "lattice_lengths_A": [4.389, 4.389, 4.389], "face": "(100)", "cells_in_the_ending": 1, "outer_planes_before_relaxing": "TaN, TaN at 2.2 Å", "on_the_relaxed_bare_face": "each element's outermost atom lies at a depth of 0.0 Å for N and 0.4 Å for Ta", "note": "The lattice lengths are the unstrained crystal's, and the bare levels the strained film's.", "bare_work_function_eV": 3.14}, "fit": "6 cells of TaN(100) on 5 of Zr₂N₂S(0001), with [01-1] along [1-100], in 56.5 Å² and 172 atoms; the film is strained by +0.8% and −3.0% in the plane and +0.8% along its normal", "values": {"electron_barrier_eV": -0.1, "hole_barrier_eV": 1.54, "work_of_separation_J_per_m2": 2.36, "shortest_distance_across_A": 2.11, "interface_dipole_eV": -1.05}, "standard_errors": {"electron_barrier_eV": 0.2, "hole_barrier_eV": 0.2, "interface_dipole_eV": 0.2}, "definitions": {"electron_barrier_eV": "The substrate's conduction edge less the Fermi level.", "hole_barrier_eV": "The Fermi level less the substrate's valence edge.", "work_of_separation_J_per_m2": "The energy to part the interface into two relaxed slabs, with the film still strained.", "shortest_distance_across_A": "The shortest distance between an atom of the substrate and one of the film.", "interface_dipole_eV": "How far joining raises the film's levels against the substrate's, from where a common vacuum level puts them.", "standard_errors": "Rough allowances for tied endings, a field in a slab, charge in r²SCAN's bands or a semimetal's gap on the k-mesh. They aren't statistical, and leave out the method's own error."}, "search": ["the learned potential PET-MAD, with D3's dispersion, relaxed 32 placings, and has a work of separation of 2.21 J/m² for this one", "Zr₂N₂S ends, before relaxing and in one cell of its face, in N, Zr at 0.4 Å, S at 2.3 Å", "TaN ends, before relaxing and in one cell of its face, in TaN, TaN at 2.2 Å"], "other_endings": [], "bonding": "shortest distance across 2.11 Å (Ta–N, the film's atom first); contacts within 1.17 times their covalent radii and 0.7 Å of both atoms' shortest: Ta–N 10.6 per nm² at 2.11–2.30 Å, N–Zr 7.1 per nm² at 2.30–2.78 Å, Ta–Zr 1.8 per nm² at 2.88 Å", "structure": {"cell_A": [[0.0, 6.256, 0.0], [-9.029, -3.128, 0.0], [0.0, 0.0, 51.2]], "symbols": "N Zr S Zr N N Zr S Zr N N Zr S Zr N N Zr S Zr N N Zr S Zr N N Zr S Zr N N Zr S Zr N N Zr S Zr N N Zr S Zr N N Zr S Zr N N Zr S Zr N N Zr S Zr N N Zr S Zr N N Zr S Zr N N Zr S Zr N N Zr S Zr N N Zr S Zr N N Zr S Zr N N Zr S Zr N N Zr S Zr N Ta N Ta N Ta N Ta N Ta N Ta N Ta N Ta N Ta N Ta N Ta N Ta N Ta N Ta N Ta N Ta N Ta N Ta N Ta N Ta N Ta N Ta N Ta N Ta N Ta N Ta N Ta N Ta N Ta N Ta N Ta N Ta N Ta N Ta N Ta N Ta N", "substrate_atoms": 100, "positions_from_the_learned_potential_A": [[-5.42, 1.05, 6.85], [-7.22, 2.09, 7.38], [-7.22, 0.0, 9.26], [-7.23, 2.09, 11.15], [-5.42, 1.04, 11.59], [-7.22, 2.09, 13.33], [-5.42, 1.04, 13.78], [-7.22, -0.0, 15.67], [-5.42, 1.04, 17.56], [-7.22, 2.09, 18.01], [-5.42, 1.04, 19.75], [-7.22, 2.09, 20.2], [-7.22, -0.0, 22.09], [-7.22, 2.09, 23.99], [-5.42, 1.04, 24.43], [-7.24, 2.1, 26.18], [-5.43, 1.05, 26.58], [-7.23, -0.01, 28.49], [-5.31, 0.97, 30.33], [-6.97, 2.06, 30.85], [-1.8, 1.05, 6.85], [-3.61, 2.09, 7.38], [-3.61, 0.0, 9.26], [-3.61, 2.09, 11.15], [-1.81, 1.04, 11.59], [-3.61, 2.09, 13.33], [-1.81, 1.04, 13.78], [-3.61, -0.0, 15.67], [-1.81, 1.04, 17.56], [-3.61, 2.09, 18.01], [-1.81, 1.04, 19.75], [-3.61, 2.09, 20.2], [-3.61, -0.0, 22.09], [-3.61, 2.09, 23.99], [-1.81, 1.04, 24.43], [-3.61, 2.07, 26.18], [-1.81, 1.05, 26.58], [-3.57, -0.03, 28.56], [-1.81, 0.98, 30.45], [-3.52, 2.16, 30.89], [-3.61, 4.18, 6.85], [-5.42, -1.04, 7.38], [-5.42, 3.13, 9.26], [-5.42, -1.04, 11.15], [-3.61, 4.17, 11.59], [-5.42, -1.04, 13.33], [-3.61, 4.17, 13.78], [-5.42, 3.13, 15.67], [-3.61, 4.17, 17.56], [-5.42, -1.04, 18.01], [-3.61, 4.17, 19.75], [-5.42, -1.04, 20.2], [-5.42, 3.13, 22.09], [-5.42, -1.04, 23.99], [-3.61, 4.17, 24.43], [-5.4, -1.03, 26.18], [-3.6, 4.16, 26.59], [-5.41, 3.12, 28.48], [-3.7, 4.16, 30.3], [-5.67, -1.06, 30.85], [-7.22, -2.08, 6.85], [-9.03, -1.04, 7.38], [-9.03, -3.13, 9.26], [-0.0, 2.09, 11.15], [-7.22, -2.09, 11.59], [0.0, 2.09, 13.33], [-7.22, -2.09, 13.78], [0.0, 0.0, 15.67], [-7.22, -2.09, 17.56], [0.0, 2.09, 18.01], [-7.22, -2.09, 19.75], [0.0, 2.09, 20.2], [0.0, 0.0, 22.09], [0.0, 2.09, 23.99], [-7.22, -2.09, 24.43], [-9.03, -1.06, 26.18], [-7.21, -2.07, 26.58], [-0.05, 6.23, 28.57], [-7.34, -2.16, 30.34], [-0.1, 2.16, 30.89], [-9.03, 1.05, 6.85], [-1.8, 5.22, 7.38], [-1.81, 3.13, 9.26], [-1.81, 5.21, 11.15], [0.0, 4.17, 11.59], [-1.81, 5.21, 13.33], [0.0, 4.17, 13.78], [-1.81, 3.13, 15.67], [0.0, 4.17, 17.56], [-1.81, 5.21, 18.01], [0.0, 4.17, 19.75], [-1.81, 5.21, 20.2], [-1.81, 3.13, 22.09], [-1.81, 5.21, 23.99], [0.0, 4.17, 24.43], [-1.8, 5.22, 26.18], [-0.01, 4.16, 26.59], [-1.81, 3.15, 28.52], [-8.94, 1.04, 30.3], [-1.82, 5.13, 31.07], [-1.82, 0.6, 43.99], [-0.31, 5.29, 44.35], [-0.31, 5.35, 42.05], [-1.82, 0.67, 41.8], [-1.82, 0.62, 39.57], [-0.32, 5.31, 39.8], [-0.22, 5.32, 37.57], [-1.76, 0.58, 37.26], [-1.75, 0.6, 35.04], [-0.24, 5.27, 35.33], [-0.48, 5.37, 33.0], [-1.82, 0.83, 32.8], [-1.82, 3.73, 43.99], [-0.31, 2.17, 44.35], [-0.31, 2.22, 42.05], [-1.82, 3.79, 41.8], [-1.82, 3.74, 39.57], [-0.32, 2.18, 39.8], [-0.38, 2.26, 37.57], [-1.86, 3.88, 37.38], [-1.91, 3.86, 35.2], [-0.38, 2.3, 35.33], [-0.17, 2.21, 32.99], [-1.79, 3.61, 33.15], [-4.83, 0.6, 43.99], [-3.32, -0.96, 44.35], [-3.32, -0.9, 42.05], [-4.83, 0.67, 41.8], [-4.83, 0.62, 39.57], [-3.33, -0.95, 39.8], [-3.4, -0.84, 37.57], [-4.89, 0.76, 37.27], [-4.89, 0.72, 35.04], [-3.41, -0.82, 35.34], [-3.14, -0.9, 33.02], [-4.82, 0.65, 32.79], [-4.83, 3.73, 43.99], [-3.32, 2.17, 44.35], [-3.32, 2.22, 42.05], [-4.83, 3.79, 41.8], [-4.83, 3.74, 39.57], [-3.33, 2.18, 39.8], [-3.25, 2.17, 37.57], [-4.78, 3.72, 37.31], [-4.78, 3.75, 35.08], [-3.26, 2.16, 35.33], [-3.44, 2.23, 33.0], [-4.79, 3.79, 32.91], [-7.84, 0.6, 43.99], [-6.33, -0.96, 44.35], [-6.33, -0.9, 42.05], [-7.84, 0.67, 41.8], [-7.84, 0.62, 39.57], [-6.34, -0.95, 39.8], [-6.26, -0.94, 37.57], [-7.79, 0.58, 37.3], [-7.75, 0.6, 35.07], [-6.29, -0.97, 35.33], [-6.18, -0.93, 32.99], [-7.87, 0.66, 32.9], [-7.84, -2.53, 43.99], [-6.33, 2.17, 44.35], [-6.33, 2.22, 42.05], [-7.84, -2.46, 41.8], [-7.84, -2.51, 39.57], [-6.34, 2.18, 39.8], [-6.41, 2.28, 37.57], [-7.88, -2.37, 37.26], [-7.89, -2.43, 35.03], [-6.37, 2.3, 35.33], [-6.47, 2.19, 32.98], [-7.8, -2.49, 32.77]], "relaxed_positions_A": [[-5.42, 1.05, 6.85], [-7.22, 2.09, 7.38], [-7.22, 0.0, 9.26], [-7.23, 2.09, 11.15], [-5.42, 1.04, 11.59], [-7.22, 2.09, 13.33], [-5.42, 1.04, 13.78], [-7.22, 0.0, 15.67], [-5.42, 1.04, 17.56], [-7.22, 2.09, 18.01], [-5.42, 1.04, 19.75], [-7.22, 2.09, 20.2], [-7.22, 0.0, 22.09], [-7.22, 2.09, 23.99], [-5.42, 1.04, 24.43], [-7.23, 2.09, 26.18], [-5.43, 1.05, 26.6], [-7.22, -0.02, 28.48], [-5.23, 0.95, 30.43], [-6.94, 2.02, 30.9], [-1.8, 1.05, 6.85], [-3.61, 2.09, 7.38], [-3.61, 0.0, 9.26], [-3.61, 2.09, 11.15], [-1.81, 1.04, 11.59], [-3.61, 2.09, 13.33], [-1.81, 1.04, 13.78], [-3.61, 0.0, 15.67], [-1.81, 1.04, 17.56], [-3.61, 2.09, 18.01], [-1.81, 1.04, 19.75], [-3.61, 2.09, 20.2], [-3.61, 0.0, 22.09], [-3.61, 2.09, 23.99], [-1.81, 1.04, 24.43], [-3.61, 2.08, 26.18], [-1.8, 1.05, 26.59], [-3.57, 0.01, 28.56], [-1.86, 1.01, 30.47], [-3.53, 2.26, 30.95], [-3.61, 4.18, 6.85], [-5.42, -1.04, 7.38], [-5.42, 3.13, 9.26], [-5.42, -1.04, 11.15], [-3.61, 4.17, 11.59], [-5.42, -1.04, 13.33], [-3.61, 4.17, 13.78], [-5.42, 3.13, 15.67], [-3.61, 4.17, 17.56], [-5.42, -1.04, 18.01], [-3.61, 4.17, 19.75], [-5.42, -1.04, 20.2], [-5.42, 3.13, 22.09], [-5.42, -1.04, 23.99], [-3.61, 4.17, 24.43], [-5.41, -1.04, 26.18], [-3.61, 4.16, 26.59], [-5.42, 3.12, 28.51], [-3.66, 4.23, 30.3], [-5.77, -1.06, 30.92], [-7.22, -2.08, 6.85], [-9.03, -1.04, 7.38], [-9.03, -3.13, 9.26], [-0.0, 2.09, 11.15], [-7.22, -2.09, 11.59], [0.0, 2.09, 13.33], [-7.22, -2.09, 13.78], [0.0, 0.0, 15.67], [-7.22, -2.09, 17.56], [0.0, 2.09, 18.01], [-7.22, -2.09, 19.75], [0.0, 2.09, 20.2], [0.0, 0.0, 22.09], [0.0, 2.09, 23.99], [-7.22, -2.09, 24.43], [-9.03, -1.05, 26.18], [-7.21, -2.08, 26.6], [-0.04, 6.23, 28.56], [-7.36, -2.19, 30.39], [-0.11, 2.17, 30.9], [-9.03, 1.05, 6.85], [-1.8, 5.22, 7.38], [-1.81, 3.13, 9.26], [-1.81, 5.21, 11.15], [0.0, 4.17, 11.59], [-1.81, 5.21, 13.33], [0.0, 4.17, 13.78], [-1.81, 3.13, 15.67], [0.0, 4.17, 17.56], [-1.81, 5.21, 18.01], [0.0, 4.17, 19.75], [-1.81, 5.21, 20.2], [-1.81, 3.13, 22.09], [-1.81, 5.21, 23.99], [0.0, 4.17, 24.43], [-1.81, 5.22, 26.18], [0.0, 4.16, 26.6], [-1.8, 3.15, 28.53], [-8.92, 1.03, 30.33], [-1.68, 5.13, 31.13], [-1.82, 0.63, 44.0], [-0.31, 5.32, 44.37], [-0.32, 5.38, 42.07], [-1.82, 0.7, 41.81], [-1.83, 0.65, 39.58], [-0.32, 5.33, 39.81], [-0.19, 5.39, 37.59], [-1.81, 0.55, 37.27], [-1.81, 0.59, 34.97], [-0.32, 5.32, 35.3], [-0.48, 5.46, 32.99], [-1.86, 0.93, 32.76], [-1.82, 3.76, 44.0], [-0.31, 2.2, 44.37], [-0.32, 2.25, 42.07], [-1.82, 3.82, 41.81], [-1.83, 3.77, 39.58], [-0.32, 2.21, 39.81], [-0.46, 2.25, 37.58], [-1.86, 3.97, 37.47], [-1.89, 3.68, 35.35], [-0.35, 2.25, 35.36], [-0.2, 2.25, 33.01], [-1.83, 3.75, 33.29], [-4.83, 0.63, 44.0], [-3.32, -0.93, 44.37], [-3.33, -0.87, 42.07], [-4.83, 0.7, 41.81], [-4.84, 0.65, 39.58], [-3.33, -0.92, 39.81], [-3.48, -0.81, 37.57], [-4.89, 0.81, 37.31], [-4.88, 0.81, 35.04], [-3.39, -0.89, 35.26], [-3.18, -0.77, 32.84], [-4.84, 0.67, 32.83], [-4.83, 3.76, 44.0], [-3.32, 2.2, 44.37], [-3.33, 2.25, 42.07], [-4.83, 3.82, 41.81], [-4.84, 3.77, 39.58], [-3.33, 2.21, 39.81], [-3.22, 2.19, 37.59], [-4.8, 3.71, 37.39], [-4.79, 3.73, 35.15], [-3.29, 2.13, 35.4], [-3.47, 2.35, 33.08], [-4.85, 3.86, 33.02], [-7.84, 0.63, 44.0], [-6.33, -0.93, 44.37], [-6.34, -0.87, 42.07], [-7.84, 0.7, 41.81], [-7.85, 0.65, 39.58], [-6.34, -0.92, 39.81], [-6.25, -0.9, 37.57], [-7.85, 0.58, 37.35], [-7.81, 0.72, 35.09], [-6.3, -0.87, 35.32], [-6.26, -0.93, 33.0], [-7.95, 0.68, 32.91], [-7.84, -2.5, 44.0], [-6.33, 2.2, 44.37], [-6.34, 2.25, 42.07], [-7.84, -2.43, 41.81], [-7.85, -2.48, 39.58], [-6.34, 2.21, 39.81], [-6.47, 2.29, 37.59], [-7.87, -2.31, 37.29], [-7.88, -2.35, 35.0], [-6.4, 2.34, 35.38], [-6.51, 2.14, 33.02], [-7.84, -2.51, 32.74]], "largest_force_eV_per_A": 0.069}, "notes_on_the_results": {"warnings": ["The Fermi level has reached r²SCAN's own conduction band, whose carriers hold it back, so the barriers are less sure. The edges are read just behind the relaxed atoms.", "A negative barrier's size isn't reliable, since the edges were corrected after the charge had settled, and the k-mesh misses the band's extremum. It means that there is little or no barrier, and that the other is about the gap."]}, "run_times": ["structure search with the learned potential PET-MAD and D3 (172 atoms): 261 s on 16 vCPUs (AMD EPYC).", "r²SCAN+rVV10 potentials and edges of a bulk crystal in our DFT code (10 atoms): 8 s on 16 vCPUs (AMD EPYC).", "HSE06 band edges of a bulk crystal in our DFT code (10 atoms): 9 s on 16 vCPUs (AMD EPYC).", "r²SCAN+rVV10 relaxation of a slab in our DFT code, 4 runs (72 to 172 atoms): 71 to 1,266 s each on 16 vCPUs (AMD EPYC).", "r²SCAN+rVV10 single point of a slab in our DFT code (172 atoms): 236 s on 60 vCPUs (Intel Xeon).", "r²SCAN+rVV10 single point of a slab in our DFT code, 2 runs (72 to 100 atoms): 139 to 177 s each on 16 vCPUs (AMD EPYC, Intel Xeon)."]}